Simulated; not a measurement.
{"property": "segregation of a dopant, solute or vacancy to a planar fault", "host": "ZnO", "host_structure": "wurtzite", "fault": "I1 stacking fault on (0 0 0 1)", "guest": "Cu on a site of Zn, at a charge of −1", "series": ["Guests on sites of Zn at the I1 stacking fault on (0 0 0 1) in wurtzite ZnO"], "definition": "A segregation energy is that of the cell with the guest at a site, less that with it at the reference, 11.4 Å from the fault's middle. A negative one means that the fault binds the guest. The cell has a uniform background of opposite charge, and no free carriers. The record is for this charge alone, which needn't be the stable one. The fault is polar: in r²SCAN an electron's potential energy steps by −0.082 eV across it, as the height rises towards the cation face. So a negative guest lies 0.082 eV higher anywhere below the fault, until free carriers screen the step. Its energies are shifted to count from the crystal on the other side, with the repeated cell's own field taken out. Every method takes r²SCAN's step, so they agree more than they otherwise would.", "method": "r²SCAN, with plane waves and PAW, in a fixed periodic cell of 216 sites, in which the faults lie 23 Å apart and the guest 11.2 Å from its images. The learned potential PET-MAD, which knows no charge, relaxed 24 starts, with the guest or its neighbours pushed off each site. r²SCAN relaxed every atom, from each ideal site, shaken and without symmetry. The plane waves faded out smoothly about a cutoff of 540 eV, with Gaussian smearing of 0.01 eV, and energies are taken to zero width. The k-mesh was 2×2×1, shifted off Γ. The DFT code's search for lower electronic states ran on each final structure, and included magnetic ones. HSE06 and PBEsol repeated the main sites as single points on r²SCAN's structures, at 510 and 510 eV. The structures were scaled by 0.999 for PBEsol, which brings the pure host to that functional's own volume. There is no spin–orbit coupling, and no vibration or temperature. Neighbours are listed out to 2.40 Å, or to 1.22 times the nearest one's distance if that is more.", "known_errors": "No segregation energy has been checked against a measurement. Wider or longer cells moved ten guests' energies by 0.003 eV (3%) on average, and at most by 0.019. A search with about three times the starts, and harder shakes, changed one of 32 cases drawn at random by over 0.01 eV: an interstitial H, by 0.08. None of those guests had a lone pair.", "doubts": ["Some of these results are doubtful; see the notes after them."], "segregation_energy_on_the_site_nearest_the_fault's_middle_eV": {"r2SCAN": 0.039, "HSE06": -0.003, "PBEsol": 0.032}, "agreement": "A method is within 0.01 of zero, so the sign is unsure. They span 0.042, or 170% of their mean size.", "lowest_site_near_the_fault": {"height_ang": 1.62, "segregation_energy_eV": {"r2SCAN": -0.009, "HSE06": -0.091, "PBEsol": -0.013}}, "sites": [{"height_ang": -0.99, "segregation_energy_eV": {"r2SCAN": 0.039, "HSE06": -0.003, "PBEsol": 0.032}, "r2SCAN": {"without_the_guest": {"stacking": "cubic", "neighbours_ang": "3 O at 1.971, 1 O at 1.983", "bader_charge_e": 1.29}, "neighbours_ang": "2 O at 2.005, 1 O at 2.067, 1 O at 2.082", "move_off_the_site_ang": 0.09, "bader_charge_e": 0.87, "moment_muB": 0.29, "gap_on_a_mesh_that_misses_the_band_edges_eV": 0.01}}, {"height_ang": 1.62, "segregation_energy_eV": {"r2SCAN": -0.009, "HSE06": -0.091, "PBEsol": -0.013}, "r2SCAN": {"without_the_guest": {"stacking": "hexagonal", "neighbours_ang": "3 O at 1.971, 1 O at 1.978", "bader_charge_e": 1.28}, "neighbours_ang": "1 O at 1.988, 1 O at 2.008, 1 O at 2.022, 1 O at 2.155", "move_off_the_site_ang": 0.15, "bader_charge_e": 0.85, "moment_muB": 0.26, "gap_on_a_mesh_that_misses_the_band_edges_eV": 0.01}}, {"height_ang": -3.6, "segregation_energy_eV": {"r2SCAN": 0.075}, "r2SCAN": {"without_the_guest": {"stacking": "hexagonal", "neighbours_ang": "3 O at 1.971, 1 O at 1.978", "bader_charge_e": 1.29}, "neighbours_ang": "1 O at 1.991, 1 O at 2.016, 1 O at 2.054, 1 O at 2.067", "move_off_the_site_ang": 0.06, "bader_charge_e": 0.9, "moment_muB": 0.33, "gap_on_a_mesh_that_misses_the_band_edges_eV": 0.01}}, {"height_ang": 4.23, "segregation_energy_eV": {"r2SCAN": 0.018}, "r2SCAN": {"without_the_guest": {"stacking": "hexagonal", "neighbours_ang": "3 O at 1.971, 1 O at 1.978", "bader_charge_e": 1.29}, "neighbours_ang": "1 O at 2.001, 1 O at 2.017, 1 O at 2.063, 1 O at 2.068", "move_off_the_site_ang": 0.07, "bader_charge_e": 0.87, "moment_muB": 0.29, "gap_on_a_mesh_that_misses_the_band_edges_eV": 0.01}}, {"height_ang": 9.44, "segregation_energy_eV": {"r2SCAN": 0.006}, "r2SCAN": {"without_the_guest": {"stacking": "hexagonal", "neighbours_ang": "3 O at 1.971, 1 O at 1.978", "bader_charge_e": 1.29}, "neighbours_ang": "1 O at 1.991, 1 O at 2.028, 1 O at 2.056, 1 O at 2.065", "move_off_the_site_ang": 0.07, "bader_charge_e": 0.88, "moment_muB": 0.31, "gap_on_a_mesh_that_misses_the_band_edges_eV": 0.01}}, {"height_ang": -11.42, "role": "the reference", "stands_at_eV": 0.082, "r2SCAN": {"without_the_guest": {"stacking": "hexagonal", "neighbours_ang": "3 O at 1.971, 1 O at 1.978", "bader_charge_e": 1.29}, "neighbours_ang": "1 O at 1.989, 1 O at 2.028, 1 O at 2.056, 1 O at 2.063", "move_off_the_site_ang": 0.07, "bader_charge_e": 0.89, "moment_muB": 0.32, "gap_on_a_mesh_that_misses_the_band_edges_eV": 0.01}}], "clean_fault_r2SCAN": {"energy_mJ_per_m2": 34.0, "expansion_along_the_normal_ang": 0.012, "volume_for_each_site_ang3": 11.82}, "perfect_crystal_r2SCAN": {"space_group": "P6_3mc (186)", "unstrained_cell_to_which_the_indices_refer": {"a_ang": 3.236, "b_ang": 3.236, "c_ang": 5.212, "alpha": 90.0, "beta": 90.0, "gamma": 120.0}, "bulk_modulus_at_fixed_shape_and_sites_GPa": 150, "unstrained_gap_eV": 1.26}, "structures_r2SCAN": {"about": "The atoms are those nearest the guest, in Å from it, with z along the fault's normal.", "cell_ang": [[9.707, -5.604, 0.0], [0.0, 11.208, 0.0], [-1.618, 0.934, 23.465]], "at_a_height_of_-0.99_ang": ["Cu 0.000 0.000 0.000", "O 1.618 -0.948 -0.707", "O -0.052 0.008 2.005", "O -0.066 1.936 -0.721", "O -1.721 -0.930 -0.712", "Zn 1.562 0.951 2.537", "Zn -0.059 -1.859 2.540", "Zn 3.172 0.025 -0.063", "Zn -1.671 0.946 2.534", "Zn 1.550 -2.781 -0.063", "Zn 1.545 2.801 -0.070", "Zn 1.549 -0.909 -2.656", "Zn -1.667 -2.759 -0.069", "Zn -0.063 1.877 -2.661", "Zn -1.669 -0.906 -2.652", "Zn -1.672 2.805 -0.071", "Zn -3.280 0.022 -0.069", "O -0.058 0.018 -3.324"], "at_the_reference": ["Cu 0.000 0.000 0.000", "O -0.013 0.006 1.989", "O 1.654 -0.945 -0.696", "O -1.689 -0.939 -0.703", "O -0.023 1.937 -0.709", "Zn 1.605 -0.923 2.542", "Zn -0.017 1.877 2.534", "Zn -1.635 -0.921 2.537", "Zn 1.591 -2.777 -0.056", "Zn 3.210 0.021 -0.056", "Zn -1.629 -2.768 -0.060", "Zn 1.590 -0.911 -2.644", "Zn 1.588 2.802 -0.063", "Zn -1.630 -0.910 -2.647", "Zn -1.631 2.804 -0.062", "Zn -3.244 0.020 -0.060", "Zn -0.021 1.876 -2.651", "O -0.018 0.015 -3.311"]}, "notes_on_the_results": {"doubts": ["At some sites the cell has almost no gap, so a level is partly filled, and the guest needn't have the cell's charge."]}, "run_times": ["r²SCAN relaxation of the perfect crystal, in the DFT code (4 atoms): 13 s on 8 vCPUs (AMD EPYC).", "r²SCAN relaxation of a fault, with single points of it and of the perfect crystal, in the DFT code, 2 runs (18 to 38 atoms): 54 to 110 s each on 16 vCPUs (AMD EPYC).", "a search of a guest's sites and forms on the learned potential PET-MAD (216 atoms): 145 s on 16 vCPUs (AMD EPYC).", "r²SCAN runs of the wide cell without a guest, in the DFT code, 2 runs (216 atoms): 33 to 176 s each on 16 vCPUs (AMD EPYC, Intel Xeon).", "r²SCAN relaxation and single point of a guest at one site, in the DFT code, 6 runs (216 atoms): 2,470 to 4,501 s each on 16 vCPUs (AMD EPYC, Intel Xeon).", "HSE06 single points on r²SCAN's structures, in the DFT code (216 atoms): 113 s on one H100.", "PBEsol search for the perfect crystal's volume, in the DFT code (4 atoms): 4 s on 8 vCPUs (AMD EPYC).", "PBEsol single points on r²SCAN's structures, in the DFT code, 3 runs (216 atoms): 566 to 1,889 s each on 16 vCPUs (AMD EPYC 9755, Intel Xeon, Intel Xeon 6975P-C)."]}